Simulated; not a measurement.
{"series": "Crystals of P and Ti", "what_changes": "the composition, and with it the structure", "about": "These values are gathered from the members' own records, and the series may have further members that aren't given here. A pair of members is compared in the methods that have both. The methods disagree on it if two put it in opposite orders, each by more than any stated margin, and it's otherwise too close to tell if one is within that margin. Signs are counted likewise. A percentage is null where the mean size is within the margin. Agreement between methods doesn't show that they're right.", "quantities": [{"quantity": "the static energy of formation from the elements, in eV an atom", "methods_and_checks": ["Plane-wave PAW DFT, with no Hubbard U or spin–orbit coupling. rev-vdW-DF2 made the structures, and the other functionals are single points on those. Each energy had a search for lower electronic states, and is extrapolated to no smearing. optB88-vdW is close kin to rev-vdW-DF2, so their agreement shows little, and RPBE has no dispersion, which leaves layered and molecular crystals strained or unbound. P is counted from black phosphorus. This sort of solid hasn't been checked against measurements here."], "members": [{"member": "TiP2 in Pnma (62)", "rev-vdW-DF2": -0.882, "r²SCAN+rVV10": -0.926, "optB88-vdW": -0.829, "RPBE": -0.812}, {"member": "TiP in P6_3/mmc (194)", "rev-vdW-DF2": -1.252, "r²SCAN+rVV10": -1.346, "optB88-vdW": -1.243, "RPBE": -1.187}, {"member": "Ti4P3 in I-43d (220)", "rev-vdW-DF2": -1.208, "r²SCAN+rVV10": -1.284, "optB88-vdW": -1.179, "RPBE": -1.141}, {"member": "Ti5P3 in Pnma (62)", "rev-vdW-DF2": -1.171, "r²SCAN+rVV10": -1.254, "optB88-vdW": -1.142, "RPBE": -1.114}, {"member": "Ti7P4 in C2/m (12)", "rev-vdW-DF2": -1.174, "r²SCAN+rVV10": -1.26, "optB88-vdW": -1.144, "RPBE": -1.123}, {"member": "Ti2P in P-62m (189)", "rev-vdW-DF2": -1.103, "r²SCAN+rVV10": -1.188, "optB88-vdW": -1.071, "RPBE": -1.052}, {"member": "Ti3P in P4_2/n (86)", "rev-vdW-DF2": -0.886, "r²SCAN+rVV10": -0.958, "optB88-vdW": -0.859, "RPBE": -0.852}], "agreement": {"margin": 0.01, "all methods": {"on_each_member's_sign": {"agree": 7, "disagree": 0}, "on_each_pair's_order": {"agree": 19, "disagree": 0, "too_close_to_tell": 2}}, "r²SCAN+rVV10 against rev-vdW-DF2": {"on_each_member's_sign": {"agree": 7, "disagree": 0}, "on_each_pair's_order": {"agree": 19, "disagree": 0, "too_close_to_tell": 2}, "mean_difference": -0.0771, "mean_absolute_difference_as_percent_of_the_mean_size": 7.0, "mean_absolute_difference_in_changes_between_members_as_percent_of_their_mean_size": 10.2}, "optB88-vdW against rev-vdW-DF2": {"on_each_member's_sign": {"agree": 7, "disagree": 0}, "on_each_pair's_order": {"agree": 19, "disagree": 0, "too_close_to_tell": 2}, "mean_difference": 0.0299, "mean_absolute_difference_as_percent_of_the_mean_size": 2.7, "mean_absolute_difference_in_changes_between_members_as_percent_of_their_mean_size": 7.8}, "RPBE against rev-vdW-DF2": {"on_each_member's_sign": {"agree": 7, "disagree": 0}, "on_each_pair's_order": {"agree": 19, "disagree": 0, "too_close_to_tell": 2}, "mean_difference": 0.0564, "mean_absolute_difference_as_percent_of_the_mean_size": 5.1, "mean_absolute_difference_in_changes_between_members_as_percent_of_their_mean_size": 8.4}}}]}